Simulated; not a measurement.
{"formula": "TaTe3", "space_group": "P2_1/m", "property": "Bader charges", "method": {"name": "r²SCAN+rVV10, with Bader's analysis of the density", "program": "our DFT code", "known_error": "In our tests on over 100 crystals, our DFT code's and VASP's mean charges of an element differed by 0.01 e in the median, and by about 0.3 e at most, in perchlorates, where our DFT code's match a calculation with all the electrons."}, "notes": ["Sites are numbered by element in the order of the structure's list, and are given only where an element's atoms differ by 0.05 e or more.", "A Bader charge is not an oxidation state: in a salt it's usually smaller, and in an alloy it also counts how the atoms share the space.", "Our own script averages the atoms' charges, and gives any maximum of the density on a bond between two like atoms of a non-metal or metalloid to those atoms.", "Electrons between the atoms, as in an electride, count as an atom's unless the density has a maximum there.", "The values leave out spin–orbit coupling."], "structure": {"cell": {"a": 10.896, "b": 3.74, "c": 17.134, "beta": 108.58}, "sites": [["Ta", "2e", 0.1515, 0.25, 0.1172], ["Ta", "2e", 0.1848, 0.25, 0.7911], ["Ta", "2e", 0.793, 0.25, 0.4647], ["Te", "2e", 0.0198, 0.25, 0.2442], ["Te", "2e", 0.0579, 0.25, 0.5911], ["Te", "2e", 0.0563, 0.25, 0.9335], ["Te", "2e", 0.2429, 0.25, 0.4176], ["Te", "2e", 0.4171, 0.25, 0.5765], ["Te", "2e", 0.6626, 0.25, 0.0935], ["Te", "2e", 0.6712, 0.25, 0.9172], ["Te", "2e", 0.683, 0.25, 0.2816], ["Te", "2e", 0.7067, 0.25, 0.7606]], "relaxed_in": "r²SCAN+rVV10", "starting_structure": "a guess, made by putting other elements into another crystal's structure, and relaxing or resizing it with learned potentials"}, "values": {"mean_charges_e": {"Ta": 1.37, "Te": -0.46}, "charges_of_unlike_sites_e": {"Te1": -0.57, "Te2": -0.61, "Te3": -0.6, "Te4": -0.27, "Te5": -0.36, "Te6": -0.49, "Te7": -0.24, "Te8": -0.53, "Te9": -0.44}, "mean_basin_volumes_Å3": {"Ta": 15.4, "Te": 31.6}}, "ground_state": {"method": "r²SCAN+rVV10", "program": "our DFT code", "energy_above_hull_meV_per_atom": 20, "magnetic_order": "none"}, "notes_on_the_results": {"notes": ["The remaining notes are on the crystal's structure and ground state.", "Another structure of this formula, one built by analogy with a form of TaSe₃, in space group P2_1/m too but with its atoms arranged differently, lies 18 meV per atom below the crystal."]}, "run_times": {"this_property": ["Our DFT code, r²SCAN+rVV10 single point with Bader charges (24 atoms, 160 k-points): 82 s on 16 vCPUs (Intel Xeon)."]}}